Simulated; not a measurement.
{"formula": "AcCuZnP2", "space_group": "P3m1", "property": "effective masses", "method": {"name": "r²SCAN without spin–orbit coupling or phonons, as the bare bands' conductivity masses, averaged over each edge's carriers at 300 K", "program": "The DFT code and BoltzTraP2 26.3.1"}, "notes": ["A carrier's mass is the harmonic mean over directions.", "The distance to the next band is the least at one k-point, among the states within 0.1 eV of the edge.", "Spin–orbit coupling splits a degenerate valence top, and can make the holes' density-of-states mass lighter."], "caution": "Some of these results are doubtful; see the notes after them.", "values": {"electron_mass_mₑ": 0.36, "electron_masses_by_direction_mₑ": {"in the ab plane": 0.42, "along c": 0.27}, "electron_density_of_states_mass_mₑ": 0.97, "effective_density_of_conduction_states_at_300_K_per_cm3": 2.4e+19, "conduction_bottom_at": "L", "distance_to_the_next_conduction_band_eV": 1.57, "hole_mass_mₑ": 0.39, "hole_masses_by_direction_mₑ": {"in the ab plane": 0.32, "along c": 0.71}, "hole_density_of_states_mass_mₑ": 0.8, "effective_density_of_valence_states_at_300_K_per_cm3": 1.8e+19, "valence_top_at": "Γ", "distance_to_the_next_valence_band_eV": 0.0}, "structure": {"cell": {"a": 4.126, "c": 6.971}, "sites": [["Ac", "1a", 0, 0, 0], ["Cu", "1b", "1/3", "2/3", 0.3511], ["Zn", "1c", "2/3", "1/3", 0.6054], ["P", "1b", "1/3", "2/3", 0.708], ["P", "1c", "2/3", "1/3", 0.2634]], "relaxed_in": "r²SCAN", "starting_structure": "a guess, made by putting other elements into another crystal's structure, and relaxing or resizing it with learned potentials"}, "ground_state": {"method": "r²SCAN", "program": "dft", "energy_above_hull_meV_per_atom": 15, "magnetic_order": "none"}, "notes_on_the_results": {"notes": ["Two bands meet at the valence top, to within 5 meV.", "The gap of these bands, 0.29 eV, is well under HSE06's with spin–orbit coupling, 0.59, so a light band's mass is probably too light.", "The remaining notes are on the crystal's structure and ground state.", "In r²SCAN, a gap as narrow as this crystal's is often half the real one, or less."], "on_the_method": {"known_error": "These bands' gap is far from HSE06's, which our tests don't cover, and a light band's mass can then be off by a factor of two or more."}}, "run_times": {"this_property": ["r²SCAN single point with band energies, 5 runs (5 atoms, 288 k-points): from 36 s (bands at 72 k-points) to 58 s (bands at 320 k-points) on 4 vCPUs (Intel Xeon), summing to 4.1 min.", "BoltzTraP2, band interpolation and Boltzmann transport (5 atoms, 4 bands, 547 irreducible k-points): 7 s on 4 vCPUs (AMD EPYC).", "Together these used 17 vCPU-minutes."]}}